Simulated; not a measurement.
{"series": "Adsorption of H2 on H-ended (100) faces", "what_changes": "the semiconductor", "about": "These values are gathered from the members' own records, and the series may have further members that aren't given here. A pair of members is compared in the methods that have both. The methods disagree on it if two put it in opposite orders, each by more than any stated margin, and it's otherwise too close to tell if one is within that margin. Signs are counted likewise. A percentage is null where the mean size is within the margin. Agreement between methods doesn't show that they're right.", "quantities": [{"quantity": "adsorption energy, in eV", "methods_and_checks": ["Plane-wave PAW DFT, with one adsorbate in a periodic slab's cell. A learned potential proposed the poses, r²SCAN+rVV10 relaxed the best, and the other functionals took its lowest structure, which they relaxed again on metals and left as it was elsewhere, so another form may be lower in them. Each value is for the lowest structure found in which the adsorbate stays whole, counted from the clean slab and the free adsorbate, and is negative for binding. A member that reacted in every start, or in effect in its lowest structure, is missing. Reactions weren't searched for and no barrier was calculated, so a member with no remark on a lower product may be only metastable too. Members can also differ in their cell, as each one's coverage shows, and unlike surfaces in their slab's thickness and in how fully they're ended."], "members": [{"member": "Si(100)-(2×1), with one H on each dimer atom", "note": "0.8 per nm²; no bond to the surface; its class is unchecked against measurements", "r²SCAN+rVV10": -0.04, "rev-vdW-DF2": -0.05, "RPBE-D3": -0.06, "HSE06-D3": -0.08, "ωB97M-V": -0.08}, {"member": "Si₀.₅Ge₀.₅(100)-(2×1), with one H on each dimer atom", "note": "0.8 per nm²; no bond to the surface; its class is unchecked against measurements; its own record has a doubt", "r²SCAN+rVV10": -0.05, "rev-vdW-DF2": -0.05, "RPBE-D3": -0.07, "HSE06-D3": -0.08, "ωB97M-V": -0.09}, {"member": "Ge(100)-(2×1), with one H on each dimer atom", "note": "0.8 per nm²; no bond to the surface; its class is unchecked against measurements", "r²SCAN+rVV10": -0.05, "rev-vdW-DF2": -0.05, "RPBE-D3": -0.07, "HSE06-D3": -0.09, "ωB97M-V": -0.09}], "agreement": {"margin": 0.05, "all methods": {"on_each_member's_sign": {"agree": 0, "disagree": 0, "too_close_to_tell": 3}, "on_each_pair's_order": {"agree": 0, "disagree": 0, "too_close_to_tell": 3}}, "rev-vdW-DF2 against r²SCAN+rVV10": {"on_each_member's_sign": {"agree": 0, "disagree": 0, "too_close_to_tell": 3}, "on_each_pair's_order": {"agree": 0, "disagree": 0, "too_close_to_tell": 3}, "mean_difference": -0.00333, "mean_absolute_difference_as_percent_of_the_mean_size": null, "mean_absolute_difference_in_changes_between_members_as_percent_of_their_mean_size": null}, "RPBE-D3 against r²SCAN+rVV10": {"on_each_member's_sign": {"agree": 0, "disagree": 0, "too_close_to_tell": 3}, "on_each_pair's_order": {"agree": 0, "disagree": 0, "too_close_to_tell": 3}, "mean_difference": -0.02, "mean_absolute_difference_as_percent_of_the_mean_size": null, "mean_absolute_difference_in_changes_between_members_as_percent_of_their_mean_size": null}, "HSE06-D3 against r²SCAN+rVV10": {"on_each_member's_sign": {"agree": 0, "disagree": 0, "too_close_to_tell": 3}, "on_each_pair's_order": {"agree": 0, "disagree": 0, "too_close_to_tell": 3}, "mean_difference": -0.0367, "mean_absolute_difference_as_percent_of_the_mean_size": null, "mean_absolute_difference_in_changes_between_members_as_percent_of_their_mean_size": null}, "ωB97M-V against r²SCAN+rVV10": {"on_each_member's_sign": {"agree": 0, "disagree": 0, "too_close_to_tell": 3}, "on_each_pair's_order": {"agree": 0, "disagree": 0, "too_close_to_tell": 3}, "mean_difference": -0.04, "mean_absolute_difference_as_percent_of_the_mean_size": null, "mean_absolute_difference_in_changes_between_members_as_percent_of_their_mean_size": null}}}]}